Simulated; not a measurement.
{"material": "Fm-3m Ac(100) on Fm-3m BaO(100)", "family": "metals on semiconductors and insulators", "design": {"substrate": "BaO", "film": "Ac", "fit": 1}, "method": "One abrupt interface between two stoichiometric slabs in vacuum, at 0 K, with the film strained to the substrate. Indices are on the axes of each space group's standard setting. Each crystal was relaxed beforehand in r²SCAN+rVV10 in VASP. The learned potential PET-MAD ranked its faces and endings, and with D3 chose the arrangement, and but for magnetic metals and some other magnets set the film's thinning and inner displacements and each slab's far face, which DFT holds as they are. r²SCAN+rVV10 in our DFT code (PAW, 480 eV, dipole correction) relaxed up to 6 Å on each side of the interface, and the same atoms of each slab alone, for up to three pairs of endings. The values are those of the pair with the highest work of separation less the cost of its two cuts, which is the potential's less what the bare slabs gain in DFT. Band edges are those of the unstrained bulk crystals in HSE06, plus any spin–orbit shift from r²SCAN in VASP, lined up by the atoms' potentials in each slab's middle, and followed to the interface along any field there.", "check_against_measurements": {"summary": "The barriers were compared with published measurements on 249 pairs, whatever face was measured and with a pair's two barriers related by its measured gap, and were 0.45 eV off for electrons and 0.53 for holes (root mean square), with the largest misses on wide gaps. Their differences between two substrates under one metal beat predicting none, though for electrons only narrowly without the gaps of over 5 eV, but those between two metals on one substrate didn't: they were 0.44 eV off against 0.38, though 70% of those measured at 0.2 eV or more had the right sign. The works were compared with those of 62 pairs, mostly from liquid drops on ceramics or glass and then raised by 28% (the median by which the solid metals' calculated surface energies exceed their liquids' measured surface tensions), and were 0.76 J/m² too high on average, most of all on nitrides, SiC and diamond, and their differences were worse than predicting none (1.04 against 0.54 J/m²). The dipole is unchecked. Where two metals' barriers were calculated to differ by 0.65 eV or more, the measured difference was typically a third of that, so a ranking of metals is the calculation's, and may not hold in real contacts. The 25 electron barriers that were calculated at 0.6 eV or less, with 1.5 eV or more for holes, were 0.5 eV too low on average. About a fifth of the library was added after this comparison: most of its magnets, ordered alloys and semimetals, every crystal of over 24 atoms, and those with Pr, Nd or a noble gas. Eleven electron barriers with those metals, seven of them Cr's, were then 0.77 eV off, or 0.43 without Cr on BN, which was 2.2 eV too low. Three more were stopped unfinished.", "properties": {"electron barrier": {"bar": "missed, with an error in a change of substrate of 0.63 eV, against a bar of 0.40 and 1.31 for predicting no change", "least_change_taken_as_resolved": "0.65 eV"}, "hole barrier": {"bar": "missed, with an error in a change of substrate of 0.80 eV, against a bar of 0.40 and 1.71 for predicting no change", "least_change_taken_as_resolved": "0.8 eV"}}, "failed": {"a barrier's change between two metals on one substrate": "an error of 0.44 eV, against a bar of 0.40 and 0.38 for predicting no change", "work of separation": "an error in a change of 1.04 J/m², against a bar of 0.45 and 0.54 for predicting no change"}}, "known_limit": "Against measurements of liquid metals on crystals with a gap, this method's works of separation did worse than predicting no change. They are those of ideal, clean faces, and can be many times the measured ones, above all on diamond, SiC and nitrides. Our DFT code often warns that a k-mesh, which is shifted off Γ, lacks the crystal's symmetry. For 107 bulk crystals with that warning, the HSE06 gaps were within 0.1 eV of VASP's. Its effect on the slabs is untested.", "warnings": ["Nothing tests how far the two crystals would react in time, or whether this interface could be grown. Other faces, endings or oxygen contents can give very different values."], "caution": "Some of these results are doubtful; see the notes after them.", "substrate": {"formula": "BaO", "space_group": "Fm-3m", "lattice_lengths_A": [5.516, 5.516, 5.516], "face": "(100)", "cells_in_the_ending": 1, "outer_planes_before_relaxing": "BaO, BaO at 2.8 Å", "on_the_relaxed_bare_face": "each element's outermost atom lies at a depth of 0.0 Å for Ba and 0.1 Å for O", "hse06_gap_eV": 3.23, "r2scan_rvv10_gap_without_spin_orbit_coupling_eV": 2.27, "spin_orbit_coupling_included": true, "bare_ionisation_energy_eV": 4.07, "bare_electron_affinity_eV": 0.84}, "film": {"formula": "Ac", "space_group": "Fm-3m", "lattice_lengths_A": [5.657, 5.657, 5.657], "face": "(100)", "cells_in_the_ending": 1, "outer_planes_before_relaxing": "Ac, Ac at 2.8 Å", "note": "The lattice lengths are the unstrained crystal's, and the bare levels the strained film's.", "bare_work_function_eV": 2.74}, "fit": "1 cell of Ac(100) on 1 of BaO(100), with [01-1] along [011], in 15.2 Å² and 19 atoms; the film is strained by −2.5% and −2.5% in the plane and +5.5% along its normal", "values": {"electron_barrier_eV": 0.05, "hole_barrier_eV": 3.17, "work_of_separation_J_per_m2": 1.08, "shortest_distance_across_A": 2.46, "interface_dipole_eV": 1.85}, "standard_errors": {"electron_barrier_eV": 0.2, "hole_barrier_eV": 0.2, "interface_dipole_eV": 0.2}, "definitions": {"electron_barrier_eV": "The substrate's conduction edge less the Fermi level.", "hole_barrier_eV": "The Fermi level less the substrate's valence edge.", "work_of_separation_J_per_m2": "The energy to part the interface into two relaxed slabs, with the film still strained.", "shortest_distance_across_A": "The shortest distance between an atom of the substrate and one of the film.", "interface_dipole_eV": "How far joining raises the film's levels against the substrate's, from where a common vacuum level puts them.", "standard_errors": "Rough allowances for tied endings, a field in a slab, charge in r²SCAN's bands or a semimetal's gap on the k-mesh. They aren't statistical, and leave out the method's own error."}, "search": ["the learned potential PET-MAD, with D3's dispersion, relaxed 32 placings, and has a work of separation of 1.21 J/m² for this one", "BaO ends, before relaxing and in one cell of its face, in BaO, BaO at 2.8 Å"], "other_endings": [], "bonding": "shortest distance across 2.46 Å (Ac–O, the film's atom first); contacts within 1.17 times their covalent radii and 0.7 Å of both atoms' shortest: Ac–O 6.6 per nm² at 2.46 Å", "structure": {"cell_A": [[3.901, 0.0, 0.0], [0.0, 3.901, 0.0], [0.0, 0.0, 44.8]], "symbols": "Ba O Ba O Ba O Ba O Ba O Ba O Ba O Ac Ac Ac Ac Ac", "substrate_atoms": 14, "positions_from_the_learned_potential_A": [[3.9, 3.9, 7.2], [1.95, 1.94, 7.34], [1.95, 1.95, 9.93], [3.89, 0.0, 9.87], [-0.0, 3.9, 12.71], [1.95, 1.95, 12.71], [1.95, 1.95, 15.47], [-0.0, 3.9, 15.47], [0.0, -0.0, 18.23], [1.95, 1.95, 18.23], [1.96, 1.95, 20.93], [3.89, 3.89, 21.06], [0.01, 3.9, 23.69], [1.96, 1.94, 23.9], [1.97, 1.92, 37.6], [0.03, 3.87, 34.92], [1.98, 1.92, 32.16], [0.03, 3.88, 29.32], [1.97, 1.94, 26.42]], "relaxed_positions_A": [[3.9, 3.9, 7.2], [1.95, 1.94, 7.34], [1.95, 1.95, 9.93], [3.89, 0.0, 9.87], [0.0, 3.9, 12.71], [1.95, 1.95, 12.71], [1.95, 1.95, 15.47], [0.0, 3.9, 15.47], [0.0, 0.0, 18.23], [1.95, 1.95, 18.23], [1.95, 1.95, 20.95], [3.9, 3.9, 21.03], [0.01, 3.89, 23.67], [1.96, 1.94, 23.88], [1.96, 1.94, 37.37], [0.01, 3.89, 34.7], [1.97, 1.94, 31.93], [0.01, 3.89, 29.22], [1.96, 1.94, 26.34]], "largest_force_eV_per_A": 0.053}, "notes_on_the_results": {"warnings": ["The Fermi level has reached r²SCAN's own conduction band, whose carriers hold it back, so the barriers are less sure. The edges are read just behind the relaxed atoms."]}, "run_times": ["structure search with the learned potential PET-MAD and D3 (19 atoms): 87 s on 16 vCPUs (AMD EPYC).", "r²SCAN+rVV10 potentials and edges of a bulk crystal in our DFT code (2 atoms): 4 s on 16 vCPUs (AMD EPYC).", "HSE06 band edges of a bulk crystal in our DFT code (2 atoms): 5 s on 16 vCPUs (AMD EPYC).", "r²SCAN+rVV10 relaxation of a slab in our DFT code, 2 runs (5 to 19 atoms): 25 to 165 s each on 16 vCPUs (AMD EPYC, Intel Xeon).", "r²SCAN+rVV10 single point of a slab in our DFT code, 2 runs (5 to 19 atoms): 15 to 118 s each on 16 vCPUs (AMD EPYC).", "r²SCAN+rVV10 relaxation of a slab in our DFT code (14 atoms): 20 s on 16 vCPUs (AMD EPYC).", "r²SCAN+rVV10 single point of a slab in our DFT code (14 atoms): 11 s on 16 vCPUs (AMD EPYC)."]}